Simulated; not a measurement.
{"formula": "Ra2Lu(BO3)2Cl", "space_group": "P2_1/m", "property": "Bader charges", "method": {"name": "r²SCAN, with Bader's analysis of the density", "program": "our DFT code", "known_error": "In our tests on over 100 crystals, our DFT code's and VASP's mean charges of an element differed by 0.01 e in the median, and by about 0.3 e at most, in perchlorates, where our DFT code's match a calculation with all the electrons."}, "notes": ["A Bader charge is not an oxidation state: in a salt it's usually smaller, and in an alloy it also counts how the atoms share the space.", "Our own script averages the atoms' charges, and gives any maximum of the density on a bond between two like atoms of a non-metal or metalloid to those atoms.", "The values leave out spin–orbit coupling.", "The remaining notes are on the crystal's structure and ground state.", "Nearly all the compounds of Ra from which the hull is built are copies of like elements' compounds, so a missing competing phase is likelier than usual.", "The gap in r²SCAN is typically 20 to 30% too narrow, by our tests."], "structure": {"cell": {"a": 6.454, "b": 5.311, "c": 11.572, "beta": 96.44}, "sites": [["Ra", "2e", 0.0926, 0.25, 0.202], ["Ra", "2e", 0.3453, 0.25, 0.5799], ["Lu", "2e", 0.3506, 0.25, 0.917], ["B", "2e", 0.6216, 0.25, 0.2658], ["B", "2e", 0.7914, 0.25, 0.9333], ["O", "2e", 0.487, 0.25, 0.3498], ["O", "2e", 0.9933, 0.25, 0.9107], ["O", "4f", 0.3005, 0.5263, 0.7732], ["O", "4f", 0.3247, 0.532, 0.0589], ["Cl", "2e", 0.8528, 0.25, 0.5907]], "relaxed_in": "r²SCAN", "starting_structure": "a guess, made by putting other elements into another crystal's structure, with its cell estimated from like compounds, by learned potentials and a fit to DFT's volumes"}, "values": {"mean_charges_e": {"Ra": 1.66, "Lu": 2.28, "B": 2.39, "O": -1.59, "Cl": -0.84}, "mean_basin_volumes_Å3": {"Ra": 28.2, "Lu": 11.8, "B": 1.7, "O": 15.4, "Cl": 32.9}}, "ground_state": {"method": "r²SCAN", "program": "our DFT code", "energy_above_hull_meV_per_atom": 0, "magnetic_order": "none"}, "run_times": {"this_property": ["Our DFT code, r²SCAN single point with Bader charges (24 atoms, 108 k-points): 28 s on 16 vCPUs (Intel Xeon)."]}}